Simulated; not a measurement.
{"series": "Wet etching by water, helped by NH₃, with 3 further water molecules: Si–H, with SiH₃ or OSiH₃ on the centre", "what_changes": "the number of OSiH₃ groups on the centre", "about": "These values are gathered from the members' own records, and the series may have further members that aren't given here. A pair of members is compared in the methods that have both. The methods disagree on it if two put it in opposite orders, each by more than any stated margin, and it's otherwise too close to tell if one is within that margin. Signs are counted likewise. A percentage is null where the mean size is within the margin. Agreement between methods doesn't show that they're right.", "quantities": [{"quantity": "the free-energy barrier at 25 °C, in kJ/mol, as the largest rise from the separate reactants, their complex or an intermediate", "methods_and_checks": ["Each cluster is a free molecule, whose name gives the bond that breaks after a dash, or as atoms 1 and 2 of its SMILES, and one step's rate isn't a film's etch rate. The functionals' values are def2-TZVPD single points by PySCF 2.15.1, in SMD water unless another continuum is named, on B3LYP-D4's structures, which a learned potential proposed, and with B3LYP-D4's vibrations. Any CCSD(T) is Psi4 1.11's DLPNO, with MP2's correction to the basis limit and ωB97M-V's solvation. The separate reactants are the cluster alone, and the etchant with its waters, each at 1 mol/L but for water, which is pure. Every method's barrier is along the path whose top is the lowest found by ωB97M-V, though it may start from a minimum beside that path, and every method's highest free energy is on that same path, which needn't be the lowest by the other methods. These calculations missed their check against measurements. ωB97M-V's barriers are 13 kJ/mol (17%) off on average for molecules in water, and order 49 of 53 clearly different pairs rightly, but its differences are about as far off as the measured ones are large. Against films' etch rates it's 27 kJ/mol (30%) off for Si, Ge and their compounds, and 44 (54%) too low for metals' oxides. It orders only 24 of 35 clear pairs of films rightly, and wrongly makes nitride faster than silica in dilute HF, and Ge slower than Si in H₂O₂.", "Water's own path also runs in such a bath, so a barrier above water's doesn't mean that this etchant slows the step."], "members": [{"member": "Si(SiH₃)₃–H", "note": "Associative.", "ωB97M-V": 108.9, "PBE0-D3(BJ)": 95.5, "r²SCAN-D4": 88.4, "LC-ωPBE-D3(BJ)": 105.1, "ωB97M-V in C-PCM": 114.7}, {"member": "Si(OSiH₃)(SiH₃)₂–H", "note": "Associative.", "ωB97M-V": 67.4, "PBE0-D3(BJ)": 56.6, "r²SCAN-D4": 47.5, "LC-ωPBE-D3(BJ)": 64.7, "ωB97M-V in C-PCM": 72.8}, {"member": "Si(OSiH₃)₂(SiH₃)–H", "note": "Associative.", "ωB97M-V": 64.0, "PBE0-D3(BJ)": 54.4, "r²SCAN-D4": 41.9, "LC-ωPBE-D3(BJ)": 63.1, "ωB97M-V in C-PCM": 69.7}, {"member": "Si(OSiH₃)₃–H", "note": "Associative.", "ωB97M-V": 82.2, "PBE0-D3(BJ)": 73.6, "r²SCAN-D4": 59.1, "LC-ωPBE-D3(BJ)": 82.2, "ωB97M-V in C-PCM": 86.9}], "agreement": {"margin": 4.0, "all methods": {"on_each_member's_sign": {"agree": 4, "disagree": 0}, "on_each_pair's_order": {"agree": 5, "disagree": 0, "too_close_to_tell": 1}}, "PBE0-D3(BJ) against ωB97M-V": {"on_each_member's_sign": {"agree": 4, "disagree": 0}, "on_each_pair's_order": {"agree": 5, "disagree": 0, "too_close_to_tell": 1}, "mean_difference": -10.6, "mean_absolute_difference_as_percent_of_the_mean_size": 13.1, "mean_absolute_difference_in_changes_between_members_as_percent_of_their_mean_size": 10.4}, "r²SCAN-D4 against ωB97M-V": {"on_each_member's_sign": {"agree": 4, "disagree": 0}, "on_each_pair's_order": {"agree": 5, "disagree": 0, "too_close_to_tell": 1}, "mean_difference": -21.4, "mean_absolute_difference_as_percent_of_the_mean_size": 26.5, "mean_absolute_difference_in_changes_between_members_as_percent_of_their_mean_size": 7.5}, "LC-ωPBE-D3(BJ) against ωB97M-V": {"on_each_member's_sign": {"agree": 4, "disagree": 0}, "on_each_pair's_order": {"agree": 5, "disagree": 0, "too_close_to_tell": 1}, "mean_difference": -1.85, "mean_absolute_difference_as_percent_of_the_mean_size": 2.3, "mean_absolute_difference_in_changes_between_members_as_percent_of_their_mean_size": 8.8}, "ωB97M-V in C-PCM against ωB97M-V": {"on_each_member's_sign": {"agree": 4, "disagree": 0}, "on_each_pair's_order": {"agree": 5, "disagree": 0, "too_close_to_tell": 1}, "mean_difference": 5.4, "mean_absolute_difference_as_percent_of_the_mean_size": 6.7, "mean_absolute_difference_in_changes_between_members_as_percent_of_their_mean_size": 2.4}}}, {"quantity": "the path's highest free energy above the separate reactants at 25 °C, in kJ/mol", "methods_and_checks": ["Each cluster is a free molecule, whose name gives the bond that breaks after a dash, or as atoms 1 and 2 of its SMILES, and one step's rate isn't a film's etch rate. The functionals' values are def2-TZVPD single points by PySCF 2.15.1, in SMD water unless another continuum is named, on B3LYP-D4's structures, which a learned potential proposed, and with B3LYP-D4's vibrations. Any CCSD(T) is Psi4 1.11's DLPNO, with MP2's correction to the basis limit and ωB97M-V's solvation. The separate reactants are the cluster alone, and the etchant with its waters, each at 1 mol/L but for water, which is pure. Every method's barrier is along the path whose top is the lowest found by ωB97M-V, though it may start from a minimum beside that path, and every method's highest free energy is on that same path, which needn't be the lowest by the other methods. These calculations missed their check against measurements. ωB97M-V's barriers are 13 kJ/mol (17%) off on average for molecules in water, and order 49 of 53 clearly different pairs rightly, but its differences are about as far off as the measured ones are large. Against films' etch rates it's 27 kJ/mol (30%) off for Si, Ge and their compounds, and 44 (54%) too low for metals' oxides. It orders only 24 of 35 clear pairs of films rightly, and wrongly makes nitride faster than silica in dilute HF, and Ge slower than Si in H₂O₂.", "Water's own path also runs in such a bath, so a barrier above water's doesn't mean that this etchant slows the step."], "members": [{"member": "Si(SiH₃)₃–H", "ωB97M-V": 108.9, "PBE0-D3(BJ)": 95.5, "r²SCAN-D4": 88.4, "LC-ωPBE-D3(BJ)": 105.1, "ωB97M-V in C-PCM": 114.7}, {"member": "Si(OSiH₃)(SiH₃)₂–H", "ωB97M-V": 67.4, "PBE0-D3(BJ)": 56.6, "r²SCAN-D4": 47.5, "LC-ωPBE-D3(BJ)": 64.7, "ωB97M-V in C-PCM": 72.8}, {"member": "Si(OSiH₃)₂(SiH₃)–H", "ωB97M-V": 64.0, "PBE0-D3(BJ)": 54.4, "r²SCAN-D4": 41.9, "LC-ωPBE-D3(BJ)": 63.1, "ωB97M-V in C-PCM": 69.7}, {"member": "Si(OSiH₃)₃–H", "ωB97M-V": 82.2, "PBE0-D3(BJ)": 73.6, "r²SCAN-D4": 59.1, "LC-ωPBE-D3(BJ)": 82.2, "ωB97M-V in C-PCM": 86.9}], "agreement": {"margin": 4.0, "all methods": {"on_each_member's_sign": {"agree": 4, "disagree": 0}, "on_each_pair's_order": {"agree": 5, "disagree": 0, "too_close_to_tell": 1}}, "PBE0-D3(BJ) against ωB97M-V": {"on_each_member's_sign": {"agree": 4, "disagree": 0}, "on_each_pair's_order": {"agree": 5, "disagree": 0, "too_close_to_tell": 1}, "mean_difference": -10.6, "mean_absolute_difference_as_percent_of_the_mean_size": 13.1, "mean_absolute_difference_in_changes_between_members_as_percent_of_their_mean_size": 10.4}, "r²SCAN-D4 against ωB97M-V": {"on_each_member's_sign": {"agree": 4, "disagree": 0}, "on_each_pair's_order": {"agree": 5, "disagree": 0, "too_close_to_tell": 1}, "mean_difference": -21.4, "mean_absolute_difference_as_percent_of_the_mean_size": 26.5, "mean_absolute_difference_in_changes_between_members_as_percent_of_their_mean_size": 7.5}, "LC-ωPBE-D3(BJ) against ωB97M-V": {"on_each_member's_sign": {"agree": 4, "disagree": 0}, "on_each_pair's_order": {"agree": 5, "disagree": 0, "too_close_to_tell": 1}, "mean_difference": -1.85, "mean_absolute_difference_as_percent_of_the_mean_size": 2.3, "mean_absolute_difference_in_changes_between_members_as_percent_of_their_mean_size": 8.8}, "ωB97M-V in C-PCM against ωB97M-V": {"on_each_member's_sign": {"agree": 4, "disagree": 0}, "on_each_pair's_order": {"agree": 5, "disagree": 0, "too_close_to_tell": 1}, "mean_difference": 5.4, "mean_absolute_difference_as_percent_of_the_mean_size": 6.7, "mean_absolute_difference_in_changes_between_members_as_percent_of_their_mean_size": 2.4}}}]}